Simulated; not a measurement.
{"material": "amorphous Al₇₂Si₂₀La₈ oxide", "family": "silicate, aluminate and oxynitride glasses", "design": {"Al": 72, "Mg": 0, "Sr": 0, "La": 8, "Y": 0, "Sc": 0, "Ta": 0, "Ti": 0, "nitrogen": 0}, "nominal_atomic_percent": {"Al": 27.69, "Si": 7.69, "La": 3.08, "O": 61.54}, "method": "One small cell of this glass, which a learned potential quenched from the melt. r²SCAN in the DFT code relaxed the atoms without spin, in a cell whose volume the potential had set, and HSE06 was run on the result. A gap lies between a cell's highest filled and lowest empty levels at Γ, so tail and defect states count. The formation energy is from the elements' crystals and O₂ and N₂ molecules, with no correction. The quench is many orders of magnitude faster than any real melt's, and the glass has no hydrogen or pores, so a deposited film may be denser or lighter. This composition may crystallise or unmix when it is really melted.", "check_against_measurements": "None of these values has been checked against measurements.", "atoms_in_the_cell": {"Al": 22, "La": 2, "O": 48, "Si": 6}, "shows_crystalline_order": false, "formation_energy_ev_per_atom": -3.125, "r2scan_gap_ev": 4.185, "hse06_gap_ev": 5.216, "relaxation": {"converged": true, "steps": 13, "energy_change_ev": -0.164, "largest_force_left_ev_per_angstrom": 0.022}, "structure_from_the_learned_potential": {"cubic_cell_side_angstrom": 9.898, "positions_angstrom": {"Al": [[5.378, 7.122, 2.294], [0.197, 1.434, 3.57], [5.503, 0.116, 5.744], [3.44, 1.041, 0.964], [5.14, 3.065, 6.6], [3.186, 1.25, 7.448], [7.991, 3.597, 8.108], [2.227, 6.215, 2.933], [5.149, 9.267, 8.771], [6.316, 1.838, 9.518], [4.098, 6.864, 8.235], [7.571, 6.237, 4.48], [8.149, 9.691, 4.604], [9.507, 7.493, 9.597], [8.015, 9.538, 7.775], [9.651, 4.31, 2.614], [3.627, 3.648, 9.438], [2.587, 7.995, 0.748], [8.587, 1.897, 1.103], [7.211, 6.696, 7.66], [2.757, 3.221, 2.779], [0.175, 1.706, 6.644]], "La": [[2.929, 9.472, 3.875], [1.418, 5.105, 6.734]], "O": [[9.061, 7.617, 1.382], [0.154, 6.016, 8.789], [8.335, 7.91, 8.356], [9.874, 0.883, 0.587], [3.074, 6.024, 4.531], [6.077, 5.988, 1.153], [6.765, 0.524, 3.864], [9.518, 9.7, 3.134], [1.854, 1.48, 6.35], [6.784, 0.189, 8.809], [9.486, 3.299, 7.185], [9.65, 0.436, 7.907], [4.177, 4.069, 3.336], [4.746, 8.841, 4.718], [4.456, 5.338, 9.083], [6.942, 1.259, 1.384], [2.458, 9.577, 1.514], [5.702, 7.557, 7.919], [4.503, 0.934, 2.471], [4.939, 4.643, 5.883], [1.878, 1.824, 3.437], [8.632, 5.251, 3.57], [7.985, 2.695, 9.596], [7.776, 6.09, 6.18], [6.013, 8.7, 1.949], [9.312, 1.141, 5.155], [3.831, 2.875, 7.835], [1.022, 8.556, 9.482], [4.725, 0.904, 9.695], [4.835, 1.727, 5.568], [8.283, 7.882, 4.035], [3.589, 7.253, 2.247], [2.216, 0.955, 8.983], [7.164, 5.191, 8.722], [4.392, 9.832, 7.26], [1.03, 7.494, 3.34], [1.997, 4.298, 9.045], [3.042, 2.797, 1.065], [1.506, 4.529, 3.002], [6.556, 2.753, 7.575], [2.692, 6.619, 7.316], [9.788, 4.433, 0.892], [5.48, 3.444, 0.14], [9.177, 2.584, 2.635], [5.784, 6.193, 3.87], [7.276, 9.554, 6.184], [1.799, 6.315, 0.938], [3.879, 8.13, 9.468]], "Si": [[6.029, 0.352, 2.426], [5.91, 5.008, 9.824], [9.474, 8.055, 2.859], [0.793, 0.274, 9.274], [0.992, 5.183, 0.025], [4.498, 5.215, 4.446]]}}, "structure_relaxed_by_dft": {"cubic_cell_side_angstrom": 9.898, "positions_angstrom": {"Al": [[5.386, 7.136, 2.292], [0.232, 1.395, 3.553], [5.514, 0.164, 5.691], [3.467, 1.02, 1.017], [5.167, 3.071, 6.574], [3.152, 1.313, 7.456], [7.99, 3.628, 8.097], [2.222, 6.203, 2.919], [5.099, 9.302, 8.724], [6.316, 1.838, 9.536], [4.08, 6.864, 8.246], [7.56, 6.237, 4.464], [8.165, 9.689, 4.603], [9.483, 7.474, 9.584], [8.0, 9.548, 7.776], [9.661, 4.298, 2.647], [3.658, 3.637, 9.487], [2.574, 7.992, 0.745], [8.594, 1.934, 1.112], [7.172, 6.709, 7.656], [2.765, 3.194, 2.806], [0.14, 1.761, 6.659]], "La": [[2.942, 9.377, 3.896], [1.871, 4.738, 6.677]], "O": [[9.043, 7.602, 1.373], [0.111, 5.983, 8.836], [8.31, 7.914, 8.344], [9.856, 0.893, 0.581], [3.091, 6.056, 4.507], [6.103, 6.003, 1.162], [6.782, 0.548, 3.883], [9.516, 9.683, 3.118], [1.842, 1.797, 6.399], [6.748, 0.205, 8.784], [9.453, 3.343, 7.158], [9.628, 0.458, 7.896], [4.184, 4.065, 3.326], [4.776, 8.837, 4.708], [4.447, 5.353, 9.129], [6.949, 1.252, 1.38], [2.455, 9.569, 1.506], [5.668, 7.579, 7.91], [4.525, 0.904, 2.495], [4.812, 4.64, 5.882], [1.912, 1.785, 3.465], [8.632, 5.259, 3.569], [7.979, 2.703, 9.588], [7.605, 6.073, 6.157], [6.057, 8.698, 1.982], [9.38, 1.086, 5.16], [3.834, 2.936, 7.827], [0.99, 8.558, 9.465], [4.7, 0.932, 9.683], [4.835, 1.765, 5.527], [8.282, 7.883, 4.039], [3.596, 7.262, 2.233], [2.182, 0.952, 8.939], [7.141, 5.206, 8.724], [4.342, 9.888, 7.218], [1.02, 7.482, 3.316], [2.019, 4.271, 9.095], [3.052, 2.768, 1.092], [1.513, 4.508, 3.055], [6.558, 2.774, 7.564], [2.718, 6.531, 7.295], [9.827, 4.37, 0.927], [5.496, 3.452, 0.163], [9.182, 2.569, 2.673], [5.78, 6.184, 3.855], [7.283, 9.56, 6.179], [1.787, 6.302, 0.954], [3.84, 8.152, 9.44]], "Si": [[6.056, 0.35, 2.448], [5.91, 5.022, 9.845], [9.466, 8.047, 2.845], [0.77, 0.275, 9.271], [0.972, 5.17, 0.03], [4.495, 5.225, 4.412]]}}, "run_times": ["a learned potential's quench at 7 K/ps in LAMMPS, 4 melts to a run, 4 runs (398 to 400 atoms): 3,447 to 4,974 s each on 4 vCPUs (AMD EPYC).", "a learned potential's quench of 6 small cells in LAMMPS (78 atoms): 244 s on 4 vCPUs (AMD EPYC).", "r²SCAN relaxation, 6 runs (78 atoms): 23 to 62 s each on 16 vCPUs (AMD EPYC, Intel Xeon).", "r²SCAN single point, 6 runs (78 atoms): 6 to 15 s each on 16 vCPUs (AMD EPYC, Intel Xeon).", "HSE06 single point, 6 runs (78 atoms): 13 to 35 s each on 16 vCPUs (Intel Xeon)."]}